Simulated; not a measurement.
{"series": "The cleavage of hcp crystals on (0 0 0 1), with Pt on their sites, 1 in 4 cells", "what_changes": "the crystal", "about": "These values are gathered from the members' own records, and the series may have further members that aren't given here. A pair of members is compared in the methods that have both. The methods disagree on it if two put it in opposite orders, each by more than any stated margin, and it's otherwise too close to tell if one is within that margin. Signs are counted likewise. A percentage is null where the mean size is within the margin. Agreement between methods doesn't show that they're right.", "quantities": [{"quantity": "the change in the relaxed work of separation, in eV for each guest", "methods_and_checks": [{"for": ["Co"], "about": "The work of separation is the energy to part the crystal at a cut, per unit area, and so is the sum of the two new faces' energies. The rigid one moves the two sides apart with no atom relaxed, and the traction is its slope with the opening. The relaxed work's change for each guest is the guest's energy on the new face less that in the crystal, which is the segregation energy in Rice and Wang's theory of embrittlement. A negative one weakens the crystal. The number of guests is fixed, as in a fast fracture, and every cell is neutral. PBEsol relaxed a member in VASP 6.6.1 (a patched build), and any other functional is a single point on its structures, strained to its own lattice but for HSE06 and r²SCAN+rVV10. On the cases calculated so far, the main method missed its check against published measurements, most of them taken from abstracts or at second hand: against solutes' measured enthalpies of segregation to elements' surfaces, the sign was right in 63 of 69. The size was off by 85% (0.33 eV) at the median of 30, and typically 1.7 times the measured one, and the order was right in 87% of the pairs whose measurements differ by over 30%."}, {"for": ["Ru"], "about": "The work of separation is the energy to part the crystal at a cut, per unit area, and so is the sum of the two new faces' energies. The rigid one moves the two sides apart with no atom relaxed, and the traction is its slope with the opening. The relaxed work's change for each guest is the guest's energy on the new face less that in the crystal, which is the segregation energy in Rice and Wang's theory of embrittlement. A negative one weakens the crystal. The number of guests is fixed, as in a fast fracture, and every cell is neutral. r²SCAN relaxed a member in VASP 6.6.1 (a patched build), and any other functional is a single point on its structures, strained to its own lattice but for HSE06 and r²SCAN+rVV10. On the cases calculated so far, the main method missed its check against published measurements, most of them taken from abstracts or at second hand: against solutes' measured enthalpies of segregation to elements' surfaces, the sign was right in 63 of 69. The size was off by 85% (0.33 eV) at the median of 30, and typically 1.7 times the measured one, and the order was right in 87% of the pairs whose measurements differ by over 30%."}], "members": [{"member": "Co", "PBEsol": -0.6, "r2SCAN": -0.59, "RPBE": -0.54, "r2SCAN+rVV10": -0.55}, {"member": "Ru", "r2SCAN": -0.82, "PBEsol": -0.8, "RPBE": -0.79, "r2SCAN+rVV10": -0.78}], "agreement": {"margin": 0.03, "all methods": {"on_each_member's_sign": {"agree": 2, "disagree": 0}, "on_each_pair's_order": {"agree": 1, "disagree": 0}}, "r2SCAN against PBEsol": {"on_each_member's_sign": {"agree": 2, "disagree": 0}, "on_each_pair's_order": {"agree": 1, "disagree": 0}, "mean_difference": -0.005, "mean_absolute_difference_as_percent_of_the_mean_size": 2.1, "mean_absolute_difference_in_changes_between_members_as_percent_of_their_mean_size": 15.0}, "RPBE against PBEsol": {"on_each_member's_sign": {"agree": 2, "disagree": 0}, "on_each_pair's_order": {"agree": 1, "disagree": 0}, "mean_difference": 0.035, "mean_absolute_difference_as_percent_of_the_mean_size": 5.0, "mean_absolute_difference_in_changes_between_members_as_percent_of_their_mean_size": 25.0}, "r2SCAN+rVV10 against PBEsol": {"on_each_member's_sign": {"agree": 2, "disagree": 0}, "on_each_pair's_order": {"agree": 1, "disagree": 0}, "mean_difference": 0.035, "mean_absolute_difference_as_percent_of_the_mean_size": 5.0, "mean_absolute_difference_in_changes_between_members_as_percent_of_their_mean_size": 15.0}}}, {"quantity": "the change in the peak of the rigid traction, in per cent", "methods_and_checks": [{"for": ["Co"], "about": "The work of separation is the energy to part the crystal at a cut, per unit area, and so is the sum of the two new faces' energies. The rigid one moves the two sides apart with no atom relaxed, and the traction is its slope with the opening. The relaxed work's change for each guest is the guest's energy on the new face less that in the crystal, which is the segregation energy in Rice and Wang's theory of embrittlement. A negative one weakens the crystal. The number of guests is fixed, as in a fast fracture, and every cell is neutral. PBEsol relaxed a member in VASP 6.6.1 (a patched build), and any other functional is a single point on its structures, strained to its own lattice but for HSE06 and r²SCAN+rVV10. On the cases calculated so far, the main method missed its check against published measurements, most of them taken from abstracts or at second hand: against solutes' measured enthalpies of segregation to elements' surfaces, the sign was right in 63 of 69. The size was off by 85% (0.33 eV) at the median of 30, and typically 1.7 times the measured one, and the order was right in 87% of the pairs whose measurements differ by over 30%."}, {"for": ["Ru"], "about": "The work of separation is the energy to part the crystal at a cut, per unit area, and so is the sum of the two new faces' energies. The rigid one moves the two sides apart with no atom relaxed, and the traction is its slope with the opening. The relaxed work's change for each guest is the guest's energy on the new face less that in the crystal, which is the segregation energy in Rice and Wang's theory of embrittlement. A negative one weakens the crystal. The number of guests is fixed, as in a fast fracture, and every cell is neutral. r²SCAN relaxed a member in VASP 6.6.1 (a patched build), and any other functional is a single point on its structures, strained to its own lattice but for HSE06 and r²SCAN+rVV10. On the cases calculated so far, the main method missed its check against published measurements, most of them taken from abstracts or at second hand: against solutes' measured enthalpies of segregation to elements' surfaces, the sign was right in 63 of 69. The size was off by 85% (0.33 eV) at the median of 30, and typically 1.7 times the measured one, and the order was right in 87% of the pairs whose measurements differ by over 30%."}], "members": [{"member": "Co", "PBEsol": -5.3, "r2SCAN": -9.1, "RPBE": -5.7, "r2SCAN+rVV10": -8.3}, {"member": "Ru", "r2SCAN": -5.9, "PBEsol": -5.2, "RPBE": -6.3, "r2SCAN+rVV10": -5.5}], "agreement": {"margin": 1.0, "all methods": {"on_each_member's_sign": {"agree": 2, "disagree": 0}, "on_each_pair's_order": {"agree": 0, "disagree": 0, "too_close_to_tell": 1}}, "r2SCAN against PBEsol": {"on_each_member's_sign": {"agree": 2, "disagree": 0}, "on_each_pair's_order": {"agree": 0, "disagree": 0, "too_close_to_tell": 1}, "mean_difference": -2.25, "mean_absolute_difference_as_percent_of_the_mean_size": 42.9, "mean_absolute_difference_in_changes_between_members_as_percent_of_their_mean_size": null}, "RPBE against PBEsol": {"on_each_member's_sign": {"agree": 2, "disagree": 0}, "on_each_pair's_order": {"agree": 0, "disagree": 0, "too_close_to_tell": 1}, "mean_difference": -0.75, "mean_absolute_difference_as_percent_of_the_mean_size": 14.3, "mean_absolute_difference_in_changes_between_members_as_percent_of_their_mean_size": null}, "r2SCAN+rVV10 against PBEsol": {"on_each_member's_sign": {"agree": 2, "disagree": 0}, "on_each_pair's_order": {"agree": 0, "disagree": 0, "too_close_to_tell": 1}, "mean_difference": -1.65, "mean_absolute_difference_as_percent_of_the_mean_size": 31.4, "mean_absolute_difference_in_changes_between_members_as_percent_of_their_mean_size": null}}}]}